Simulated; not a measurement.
{"formula": "UCm6O12", "space_group": "R-3", "property": "magnetic ground state among collinear orders", "method": {"name": "r²SCAN", "program": "dft", "known_error": "On compounds of Ce, Yb and the actinides in our tests, it told rightly whether a magnet has a net moment or is an antiferromagnet in 29 of 41, and gave moments to 30 of 43 that have no magnetic order."}, "notes": ["The moments are spins alone, and a site's is that within a sphere whose radius is about 0.4 of its atom's shortest bond.", "The values with spin–orbit coupling rest on a further run, with no atom moved and the spins started along c. All the others leave it out.", "Nearly all the compounds of Cm from which the hull is built are copies of like elements' compounds, so a missing competing phase is likelier than usual.", "The fillings of the 5f orbitals in these states weren't compared, so some of the difference between them may not be a coupling of the spins.", "The ground state's two gaps alone don't show whether spin–orbit coupling has inverted the bands.", "With spin–orbit coupling a gap in r²SCAN is usually too narrow, unless the bands are inverted, so it needn't be nearer the real one than the gap without."], "caution": "Some of these results are doubtful; see the notes after them.", "values": {"magnetic_order": "antiferromagnetic", "kind_of_order_is_decided_in_this_method": true, "net_moment_μB_per_formula_unit": 0.0, "site_moments_μB": {"Cm": [6.32, -6.32]}, "with_spin_orbit": {"sizes_of_spin_moments_μB": {"Cm": 6.14}}, "without_it_on_the_same_k_points": {"sizes_of_spin_moments_μB": {"Cm": 6.32}}, "list_of_orders": [{"order": "the ground state's order (spins opposed in all of the Cm–Cm pairs at 3.68 Å, 1/3 at 3.75 Å and all at 3.79 Å)", "energy_meV_per_magnetic_atom": -26}, {"order": "spins opposed in 2/3 of the Cm–Cm pairs at 3.68 Å, 2/3 at 3.75 Å and 2/3 at 3.79 Å", "energy_meV_per_magnetic_atom": -26}, {"order": "spins opposed in 1/3 of the Cm–Cm pairs at 3.68 Å, 8/9 at 3.75 Å and 2/3 at 3.79 Å", "energy_meV_per_magnetic_atom": -26}, {"order": "spins opposed in 2/3 of the Cm–Cm pairs at 3.68 Å, 5/9 at 3.75 Å and 2/3 at 3.79 Å", "energy_meV_per_magnetic_atom": -24}, {"order": "parallel spins", "energy_meV_per_magnetic_atom": 0}]}, "structure": {"cell": {"a": 10.239, "c": 9.678}, "sites": [["U", "3a", 0, 0, 0], ["Cm", "18f", 0.0424, 0.2539, 0.6436], ["O", "18f", 0.0347, 0.2221, 0.4], ["O", "18f", 0.0382, 0.1927, 0.8901]], "relaxed_in": "r²SCAN", "starting_structure": "a guess, made by putting other elements into another crystal's structure, with its cell estimated from like compounds, by learned potentials and a fit to DFT's volumes"}, "ground_state": {"method": "r²SCAN", "program": "dft", "energy_above_hull_meV_per_atom": 0}, "notes_on_the_results": {"notes": ["By their coarse meshes of k-points, the list's energies can be several meV off.", "Spins are opposed in all of the Cm–Cm pairs at 3.68 Å and in 1/3 at 3.75 Å.", "This is the lowest state found from 15 collinear starts. The list's distances and energies, per Cm, are from rougher runs with fewer k-points, on the structure relaxed from parallel spins. With the full k-points, and relaxed only where that promised a gain, this state lies 26 meV per Cm below parallel spins. Relaxing this order promised next to no gain, so its structure is the one to which the parallel start relaxed. The list leaves out further states, from −24 up.", "At its size, the gap in r²SCAN is typically 20 to 40% too narrow, by our tests, and can be under half the real one."]}}